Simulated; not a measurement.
{"property": "nucleation of a metal on a surface: a small cluster, flat against heaped", "metal": "Mo", "atoms": 4, "substrate": "bare cubic TaN(100), distorted", "series": ["Mo clusters on bare cubic TaN(100), distorted, by the number of atoms", "Clusters of 4 atoms on bare cubic TaN(100), distorted, by the metal", "Clusters of 4 Mo atoms, by the substrate"], "slab": "The slab was cut from the bulk crystal, with 3 atomic layers. The lowest is held at the bulk's places. Its cell has 96 atoms. Real cubic TaN has vacancies. This perfect, thin slab distorts, which in r²SCAN+rVV10 lifts one top N in four and lowers the energy by about 0.17 eV for each top Ta. That pattern is this cell's, not a measured one, and another functional or an adsorbate can change it. ", "method": "Plane-wave PAW DFT, with a dipole correction, a 3×3 k-mesh and 0.15 eV of Gaussian smearing, from which the energies are extrapolated to none. PBEsol (cutoff 510 eV) chose the structures. r²SCAN+rVV10 (510 eV) and RPBE (510 eV) relaxed those again wherever they give a value, with no wider search. All are on r²SCAN+rVV10's lattice. In the DFT code each final energy had a search for lower electronic states with collinear spins, which doesn't try every magnetic order. There is no spin–orbit, zero-point or thermal term, and no vibrations were calculated. The free atom is in each method's lowest state, which needn't be the real atom's.", "search": "The learned potentials PET-MAD-S v1.6.0 and PET-OMat-S v1.0.0 (with D3) and a third one relaxed 466 random, grown and altered starts, and any that split or came within 4.3 Å of its periodic image was dropped. PBEsol at 450 eV on a 2×2 k-mesh shifted off Γ began to relax 24 of their low structures, and went on with 9, of which 3 had the full settings. A potential also chose some of the relaxations' steps, but every structure here ends on DFT's own forces (at most 0.06 eV/Å, or 0.08 in the other relaxed methods).", "definitions": "A cluster is heaped if an atom sits on top of others, or stands over 1.2 Å above one and clearly further from the slab, so an upright one counts. Any other is called flat, and can be tilted, puckered or even three-dimensional. Either may be a saddle. One under which a bond of the slab has parted counts apart, as reacted. Reactions, alloying and defects weren't searched for. But for their difference, the energies are of the lower of flat and heaped, and a positive binding is a gain.", "known_errors": "This method missed our own marks against measurements. In r²SCAN+rVV10, dimers' binding on metals had a median error of 47% (0.09 eV; always guessing the measured median gives 34%), too strong in 6 of 14, with the right sign in 10 of 11 changes over 0.1 eV. Lone atoms' binding, nearly all on metals, had a median error of 26% (0.53 eV; always guessing the measured median gives 15%), too strong in 21 of 26, with the right sign in 48 of 62 changes over 0.1 eV. Whether the flat cluster of six is the lower gave the observed wetting in 50 of 59 pairs, and wrongly said 'wets' in 9 and 'does not wet' in 0, while guessing that metals alone are wetted gets 50. No nitride, silica or passivated face was among these. A search of twice the effort from another seed, on 25 random pairs of this sort, ended over 0.1 eV lower for 8 of 129 structures and as much higher for 1 (by at most 1.2 eV, or 11% of that one's binding against free atoms). It found 6 forms that the first hadn't, and missed 3. With a denser mesh (and a metal one layer thicker) or a wider sheet, the binding per atom of 12 clusters of four against free atoms moved by at most 0.09 eV (2%). Heaped less flat moved by at most 0.11 eV (10% of its mean size), but for one case whose new search missed the lowest heap, by 2.0 eV.", "doubts": ["Some of these results are doubtful; see the notes after them."], "energies_eV": {"heaped less flat, for the whole cluster (positive if flat is lower)": {"PBEsol": 2.14, "r²SCAN+rVV10": 2.06, "RPBE": 1.54}, "binding per atom, against lone adatoms": {"PBEsol": 1.54, "r²SCAN+rVV10": 1.4, "RPBE": 1.36}, "binding of the last atom, against a lone adatom": {"PBEsol": 2.65, "r²SCAN+rVV10": 2.5, "RPBE": 2.43}, "energy per atom over the bulk metal": {"PBEsol": 1.69, "r²SCAN+rVV10": 1.76, "RPBE": 1.68}, "binding per atom, against free atoms": {"PBEsol": 5.43, "r²SCAN+rVV10": 4.23, "RPBE": 3.97}, "binding against two clusters, of 2 and 2 atoms": {"PBEsol": 2.58, "r²SCAN+rVV10": 2.68, "RPBE": 2.5}}, "agreement_on_the_sign": {"heaped less flat, for the whole cluster (positive if flat is lower)": "all 3 methods agree", "binding per atom, against lone adatoms": "all 3 methods agree"}, "reacted_over_the_lowest_intact_in_PBEsol_eV": -0.5, "structures_in_PBEsol": {"surface_cell_ang": [[12.41, 0.0], [0.0, 12.41]], "flat": {"shape": "planar", "raised_atoms": 0, "distances_between_neighbours_ang": [2.46, 2.47, 2.47, 2.47], "each_atom's_nearest_in_the_slab_ang": ["N 2.02", "N 2.03", "N 2.03", "N 2.02"], "heights_over_the_clean_slab's_highest_atom_but_H_ang": [1.6, 1.62, 1.62, 1.63], "largest_move_of_a_slab_atom_but_H_ang": 0.35, "bader_charge_e": 0.38, "atoms'_Hirshfeld_moments_muB": [0.0, 0.0, 0.0, 0.0], "moment_of_the_cell_muB": 0.0, "work_function_eV": 3.86, "binding_within_the_cluster_lifted_off_and_frozen_eV": 9.83, "binding_of_that_frozen_cluster_to_the_slab_eV": 11.89, "distance_to_its_periodic_image_ang": 9.9, "atoms_from_its_middle_ang": ["Mo -1.24 -1.24 -0.02", "Mo -1.23 1.22 0.00", "Mo 1.22 -1.23 0.00", "Mo 1.24 1.24 0.01"], "nearest_slab_atoms_ang": ["N -1.58 -1.55 -1.98", "N 1.55 1.57 -1.96", "N 1.61 -1.51 -1.97", "N -1.53 1.61 -1.96", "Ta 0.01 0.01 -2.06", "Ta 0.08 -3.20 -1.88", "Ta -3.23 0.09 -1.91", "Ta 3.25 0.08 -1.92", "Ta 0.06 3.27 -1.93", "Ta 3.12 3.09 -1.94", "Ta 3.09 -3.14 -1.96", "Ta -3.18 3.08 -1.95", "Ta -3.19 -3.15 -1.96"]}, "heaped": {"shape": "three-dimensional", "raised_atoms": 1, "distances_between_neighbours_ang": [2.34, 2.37, 2.48, 2.52, 2.53, 2.88], "each_atom's_nearest_in_the_slab_ang": ["N 2.28, Ta 2.53", "N 2.26, Ta 2.56", "Ta 3.95", "N 1.99"], "heights_over_the_clean_slab's_highest_atom_but_H_ang": [1.84, 1.81, 3.61, 1.58], "largest_move_of_a_slab_atom_but_H_ang": 0.26, "bader_charge_e": 0.37, "atoms'_Hirshfeld_moments_muB": [0.0, 0.0, 0.0, 0.0], "moment_of_the_cell_muB": 0.0, "work_function_eV": 3.75, "binding_within_the_cluster_lifted_off_and_frozen_eV": 10.78, "binding_of_that_frozen_cluster_to_the_slab_eV": 8.81, "distance_to_its_periodic_image_ang": 9.9, "atoms_from_its_middle_ang": ["Mo 1.46 0.58 -0.37", "Mo -0.55 -1.47 -0.40", "Mo 0.05 -0.11 1.40", "Mo -0.96 1.00 -0.63"], "nearest_slab_atoms_ang": ["N -1.01 1.04 -2.62", "N -0.98 -2.12 -2.53", "N 2.23 1.06 -2.46", "Ta 0.74 -0.66 -2.45", "Ta 0.66 2.62 -2.50", "Ta -2.65 -0.61 -2.49", "Ta -2.63 2.67 -2.56", "Ta 0.66 -3.71 -2.57", "Ta 3.70 -0.58 -2.57"]}, "reacted": {"shape": "planar", "distances_between_neighbours_ang": [2.44, 2.44, 2.45, 2.46, 3.16], "each_atom's_nearest_in_the_slab_ang": ["N 2.02", "N 1.95", "N 2.02", "N 2.02"], "heights_over_the_clean_slab's_highest_atom_but_H_ang": [1.6, 1.85, 1.6, 1.61], "slab_bonds_parted": {"N–Ta": 2}, "largest_move_of_a_slab_atom_but_H_ang": 1.25, "bader_charge_e": 0.46, "atoms'_Hirshfeld_moments_muB": [0.0, 0.0, 0.0, 0.0], "moment_of_the_cell_muB": 0.0, "work_function_eV": 3.83, "distance_to_its_periodic_image_ang": 10.0, "atoms_from_its_middle_ang": ["Mo -1.31 1.33 -0.06", "Mo -1.12 -1.10 0.18", "Mo 1.14 1.10 -0.07", "Mo 1.30 -1.34 -0.05"], "nearest_slab_atoms_ang": ["N -2.33 -2.32 -0.73", "N 1.44 1.40 -2.04", "N -1.76 1.34 -2.03", "N 1.36 -1.82 -2.02", "Ta -0.15 -0.17 -2.13", "Ta -0.19 3.08 -1.93", "Ta 3.10 -0.24 -1.97", "Ta -3.09 -0.49 -1.83", "Ta -0.51 -3.09 -1.80", "Ta -3.34 2.93 -2.02", "Ta 3.04 2.94 -2.01", "Ta 2.98 -3.36 -2.04"]}}, "lone_adatom": {"binding_against_the_free_atom_eV": {"PBEsol": 3.9, "r²SCAN+rVV10": 2.83, "RPBE": 2.61}, "in_PBEsol": {"each_atom's_nearest_in_the_slab_ang": ["N 1.95"], "heights_over_the_clean_slab's_highest_atom_but_H_ang": [1.45], "largest_move_of_a_slab_atom_but_H_ang": 0.28, "bader_charge_e": -0.07, "atoms'_Hirshfeld_moments_muB": [0.0], "moment_of_the_cell_muB": 0.0, "work_function_eV": 3.32}}, "free_atom's_unpaired_electrons": {"PBEsol": 6.0, "r²SCAN+rVV10": 6.0, "RPBE": 6.0}, "bulk_metal_cohesive_energy_eV": {"PBEsol": 7.12, "r²SCAN+rVV10": 5.99, "RPBE": 5.65}, "clean_slab_in_PBEsol": {"work_function_eV": 3.39}, "other_runs": "Those of the lone adatom, the clean slab and the other references are in this pair's record of two atoms, and each smaller cluster's in its own.", "notes_on_the_results": {"doubts": ["With 1, 2, 3 and 4 Mo a reacted structure lies lower in PBEsol, so the intact ones that the energies use are only metastable.", "The program questioned the state or energy of the flat cluster in r²SCAN+rVV10 (unconfirmed_state).", "The clean slab is magnetic in r²SCAN+rVV10, which may be an artefact, and the energies there include whatever of that magnetism the metal quenches."]}, "run_times": ["relaxations with a learned potential, and not DFT, 5 runs (100 atoms): 1 to 21 s each on one shared H100.", "search for a cluster's structures on the learned potential PET-MAD-S v1.6.0 (100 atoms): 545 s on 8 vCPUs (Intel Xeon).", "search for a cluster's structures on the learned potential PET-OMat-S v1.0.0 (100 atoms): 684 s on 8 vCPUs (AMD EPYC).", "PBEsol points of a first look at a cluster, in the DFT code, 10 runs (100 atoms): 259 to 341 s each on 16 vCPUs (AMD EPYC).", "PBEsol points of a first look at a cluster (first steps chosen on PET-MAD-S v1.6.0, corrected to them), in the DFT code, 9 runs (100 atoms): 271 to 888 s each on 16 vCPUs (AMD EPYC, Intel Xeon).", "PBEsol points of a first look at a cluster (first steps chosen on PET-OMat-S v1.0.0, corrected to them), in the DFT code, 5 runs (100 atoms): 262 to 378 s each on 16 vCPUs (AMD EPYC).", "PBEsol points that relax a cluster (first steps chosen on PET-MAD-S v1.6.0, corrected to them), in the DFT code, 6 runs (100 atoms): 375 to 1,139 s each on 8 vCPUs (AMD EPYC, Intel Xeon).", "PBEsol points that relax a cluster (first steps chosen on PET-OMat-S v1.0.0, corrected to them), in the DFT code, 3 runs (100 atoms): 288 to 822 s each on 8 vCPUs (AMD EPYC).", "PBEsol points that relax a cluster, with the search for lower states (first steps chosen on PET-MAD-S v1.6.0, corrected to them), in the DFT code, 2 runs (100 atoms): 657 to 1,245 s each on 32 vCPUs (AMD EPYC, Intel Xeon).", "PBEsol points that relax a cluster, with the search for lower states (first steps chosen on PET-OMat-S v1.0.0, corrected to them), in the DFT code (100 atoms): 590 s on 32 vCPUs (Intel Xeon).", "r²SCAN+rVV10 points that relax a cluster, with the search for lower states (first steps chosen on PET-MAD-S v1.6.0, corrected to them), in the DFT code, 2 runs (100 atoms): 3,740 to 5,765 s each on 32 vCPUs (AMD EPYC, Intel Xeon).", "RPBE points that relax a cluster, with the search for lower states (first steps chosen on PET-MAD-S v1.6.0, corrected to them), in the DFT code, 2 runs (100 atoms): 1,172 to 1,187 s each on 32 vCPUs (AMD EPYC).", "PBEsol single points of a cluster lifted off its slab, with the search for lower states, in the DFT code, 2 runs (4 atoms): 120 to 146 s each on 8 vCPUs (AMD EPYC, Intel Xeon)."]}